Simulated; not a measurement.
{"material": "P4₂/mnm MgTa₂O₆(101) on P2/c InNbO₄(010)", "family": "junctions of semiconductors and insulators", "design": {"substrate": "InNbO4", "film": "MgTa2O6", "fit": 1}, "method": "One abrupt interface between two stoichiometric slabs in vacuum, at 0 K, with the film strained to the substrate. Indices are on the axes of each space group's standard setting. Each crystal was relaxed beforehand in r²SCAN+rVV10 in VASP. The learned potential PET-MAD ranked its faces and endings, and with D3 chose the arrangement, and but for magnetic metals and some other magnets set the film's thinning and inner displacements and each slab's far face, which DFT holds as they are. r²SCAN+rVV10 in our DFT code (PAW, 480 eV, dipole correction) relaxed up to 6 Å on each side of the interface, and the same atoms of each slab alone, for up to three pairs of endings. The values are those of the pair with the highest work of separation less the cost of its two cuts, which is the potential's less what the bare slabs gain in DFT. Band edges are those of the unstrained bulk crystals in HSE06, plus any spin–orbit shift from r²SCAN in VASP, lined up by the atoms' potentials in each slab's middle, and followed to the interface along any field there.", "check_against_measurements": {"summary": "The valence offsets were compared with published measurements on 103 pairs, whatever face was measured, and the conduction offsets on 40, many of them derived from measured gaps. They were 0.91 and 0.93 eV off (root mean square). Half of the valence offsets were within 0.38 eV, but 19 missed by over 1 eV, and the worst by 3.9 eV. Sorted afterwards, those with a face that is said to be made neutral by a partly filled plane, or with a warning of a field, did no better than predicting no change, and those with a gap of over 6 eV were about 1.2 eV off. The work and the dipole are unchecked. About a fifth of the library was added after this comparison: most of its magnets, ordered alloys and semimetals, every crystal of over 24 atoms, and those with Pr, Nd or a noble gas.", "properties": {"valence offset": {"bar": "missed, with a mean error in a change of 0.92 eV, against a bar of 0.35 and 1.76 for predicting no change", "least_change_taken_as_resolved": "0.95 eV"}, "conduction offset": {"bar": "missed, with a mean error in a change of 0.70 eV, against a bar of 0.35 and 1.42 for predicting no change", "least_change_taken_as_resolved": "0.95 eV"}}}, "warnings": ["Nothing tests how far the two crystals would react in time, or whether this interface could be grown. Other faces, endings or oxygen contents can give very different values."], "caution": "Some of these results are doubtful; see the notes after them.", "substrate": {"formula": "InNbO4", "space_group": "P2/c", "lattice_lengths_A": [4.849, 5.783, 5.146], "face": "(010)", "cells_in_the_ending": 1, "outer_planes_before_relaxing": "O₂, In at 0.4 Å, Nb at 1.2 Å, O₂ at 1.6 Å", "on_the_relaxed_bare_face": "each element's outermost atom lies at a depth of 0.0 Å for O, 0.6 Å for In and 1.1 Å for Nb", "hse06_gap_eV": 4.87, "r2scan_rvv10_gap_without_spin_orbit_coupling_eV": 3.82, "spin_orbit_coupling_included": true, "bare_ionisation_energy_eV": 8.01, "bare_electron_affinity_eV": 3.14}, "film": {"formula": "MgTa2O6", "space_group": "P4_2/mnm", "lattice_lengths_A": [4.706, 4.706, 9.176], "face": "(101)", "cells_in_the_ending": 1, "outer_planes_before_relaxing": "MgO₂, Ta₂O₄ at 1.5 Å, Ta₂O₄ at 2.9 Å (the cut goes through a plane of Mg₂O₄, and leaves it partly filled, with MgO₂)", "on_the_relaxed_bare_face": "each element's outermost atom lies at a depth of 0.0 Å for O, 0.5 Å for Mg and 1.6 Å for Ta", "note": "The lattice lengths are the unstrained crystal's, and the bare levels the strained film's.", "hse06_gap_eV": 4.44, "r2scan_rvv10_gap_without_spin_orbit_coupling_eV": 3.41, "spin_orbit_coupling_included": true, "bare_ionisation_energy_eV": 7.97, "bare_electron_affinity_eV": 3.53}, "fit": "1 cell of MgTa₂O₆(101) on 2 of InNbO₄(010), with [010] along [100], in 49.9 Å² and 186 atoms; the film is strained by +3.3% and −0.4% in the plane and −1.4% along its normal", "values": {"valence_offset_eV": -0.53, "conduction_offset_eV": -0.96, "work_of_separation_J_per_m2": 1.08, "shortest_distance_across_A": 1.98, "interface_dipole_eV": -0.57, "alignment": "staggered (type II), with the lower conduction edge in MgTa₂O₆ and the higher valence edge in InNbO₄"}, "standard_errors": {}, "definitions": {"valence_offset_eV": "The film's valence edge less the substrate's.", "conduction_offset_eV": "The film's conduction edge less the substrate's.", "work_of_separation_J_per_m2": "The energy to part the interface into two relaxed slabs, with the film still strained.", "shortest_distance_across_A": "The shortest distance between an atom of the substrate and one of the film.", "interface_dipole_eV": "How far joining raises the film's levels against the substrate's, from where a common vacuum level puts them."}, "search": ["the learned potential PET-MAD, with D3's dispersion, relaxed 32 placings, and has a work of separation of 1.10 J/m² for this one", "InNbO₄ ends, before relaxing and in one cell of its face, in O₂, In at 0.4 Å, Nb at 1.2 Å, O₂ at 1.6 Å", "MgTa₂O₆ ends, before relaxing and in one cell of its face, in MgO₂, Ta₂O₄ at 1.5 Å, Ta₂O₄ at 2.9 Å (the cut goes through a plane of Mg₂O₄, and leaves it partly filled, with MgO₂)"], "other_endings": [], "bonding": "shortest distance across 1.98 Å (Mg–O, the film's atom first); contacts within 1.17 times their covalent radii and 0.7 Å of both atoms' shortest: Mg–O 4.0 per nm² at 1.98–2.26 Å, O–In 4.0 per nm² at 2.11–2.19 Å", "structure": {"cell_A": [[4.849, 0.0, 0.0], [0.184, 10.291, 0.0], [0.0, 0.0, 57.6]], "symbols": "O O In Nb O O O O Nb In O O O O In Nb O O O O Nb In O O O O In Nb O O O O Nb In O O O O In Nb O O O O Nb In O O O O In Nb O O O O Nb In O O O O In Nb O O O O Nb In O O O O In Nb O O O O Nb In O O O O In Nb O O O O Nb In O O O Mg O O O Ta Ta O O O O Ta Ta O O O O Mg Mg O O O O Ta Ta O O O O Ta Ta O O O O Mg Mg O O O O Ta Ta O O O O Ta Ta O O O O Mg Mg O O O O Ta Ta O O O O Ta Ta O O O O Mg Mg O O O O Ta Ta O O O O Ta Ta O O O Mg O", "substrate_atoms": 96, "positions_from_the_learned_potential_A": [[1.3, 2.28, 6.7], [3.59, 0.3, 6.7], [4.91, 3.87, 7.28], [2.44, 1.29, 7.79], [1.45, 4.9, 8.35], [3.53, 2.83, 8.35], [3.49, 0.29, 9.49], [1.41, 2.29, 9.49], [2.49, 3.86, 9.98], [0.02, 1.29, 10.73], [3.74, 3.07, 11.14], [1.25, 4.65, 11.14], [1.2, 2.07, 12.48], [3.69, 0.51, 12.48], [4.92, 3.86, 12.85], [2.45, 1.29, 13.66], [1.47, 4.83, 14.1], [3.52, 2.89, 14.1], [3.48, 0.31, 15.28], [1.42, 2.26, 15.28], [2.49, 3.86, 15.72], [4.87, 1.29, 16.53], [3.74, 3.08, 16.9], [1.25, 4.64, 16.9], [1.2, 2.07, 18.26], [3.69, 0.51, 18.26], [4.92, 3.86, 18.63], [2.45, 1.29, 19.44], [1.47, 4.83, 19.89], [3.52, 2.89, 19.89], [3.48, 0.31, 21.06], [1.42, 2.26, 21.06], [2.49, 3.86, 21.51], [4.87, 1.29, 22.31], [3.74, 3.08, 22.68], [1.25, 4.64, 22.68], [1.21, 2.07, 24.03], [3.7, 0.51, 24.04], [0.08, 3.86, 24.42], [2.43, 1.26, 25.22], [1.46, 4.84, 25.66], [3.55, 2.87, 25.67], [3.49, 0.36, 26.87], [1.36, 2.29, 26.8], [2.55, 3.84, 27.22], [0.05, 1.3, 28.08], [3.47, 2.91, 28.58], [1.43, 4.7, 28.52], [1.39, 7.43, 6.7], [3.68, 5.45, 6.7], [5.01, 9.01, 7.28], [2.53, 6.44, 7.79], [1.54, 10.04, 8.35], [3.62, 7.97, 8.35], [3.58, 5.43, 9.49], [1.5, 7.44, 9.49], [2.59, 9.01, 9.98], [0.12, 6.43, 10.73], [3.83, 8.22, 11.14], [1.34, 9.79, 11.14], [1.3, 7.21, 12.48], [3.78, 5.65, 12.48], [5.01, 9.0, 12.85], [2.54, 6.43, 13.66], [1.56, 9.98, 14.1], [3.61, 8.03, 14.1], [3.57, 5.46, 15.28], [1.51, 7.4, 15.28], [2.59, 9.0, 15.72], [4.96, 6.43, 16.53], [3.83, 8.23, 16.9], [1.34, 9.78, 16.9], [1.3, 7.21, 18.26], [3.78, 5.65, 18.26], [5.01, 9.0, 18.63], [2.54, 6.43, 19.44], [1.56, 9.98, 19.89], [3.61, 8.03, 19.89], [3.57, 5.46, 21.06], [1.51, 7.4, 21.06], [2.59, 9.0, 21.51], [4.96, 6.43, 22.31], [3.83, 8.23, 22.68], [1.34, 9.78, 22.68], [1.29, 7.21, 24.03], [3.78, 5.64, 24.03], [5.01, 9.01, 24.41], [2.54, 6.45, 25.21], [1.59, 9.96, 25.62], [3.61, 8.03, 25.62], [3.64, 5.4, 26.79], [1.55, 7.35, 26.87], [2.62, 9.0, 27.34], [0.12, 6.41, 28.02], [3.83, 8.17, 28.41], [1.41, 9.86, 28.41], [3.65, 0.57, 50.9], [4.47, 9.01, 50.46], [0.79, 7.45, 50.7], [2.89, 8.46, 49.37], [3.46, 3.27, 49.6], [4.01, 1.46, 49.36], [1.67, 6.68, 49.28], [0.85, 5.0, 49.22], [0.64, 10.2, 49.14], [2.72, 0.87, 48.14], [3.34, 5.98, 48.42], [4.27, 4.23, 48.1], [1.96, 9.41, 47.98], [0.93, 7.67, 47.85], [0.35, 2.48, 47.98], [3.4, 8.85, 46.74], [2.81, 3.76, 46.79], [4.26, 6.94, 46.63], [1.74, 1.88, 46.62], [0.39, 5.12, 46.54], [1.0, 10.27, 46.47], [2.75, 6.35, 45.41], [3.32, 1.23, 45.39], [4.36, 9.72, 45.28], [1.84, 4.57, 45.27], [0.85, 2.87, 45.06], [0.45, 8.01, 45.08], [2.89, 9.03, 44.1], [3.29, 3.89, 44.09], [4.23, 2.17, 43.88], [1.9, 7.32, 43.89], [0.97, 5.55, 43.77], [0.24, 0.38, 43.77], [3.36, 6.75, 42.65], [2.76, 1.6, 42.65], [4.27, 4.88, 42.52], [1.94, 10.02, 42.52], [0.34, 3.0, 42.38], [0.95, 8.14, 42.38], [2.73, 4.2, 41.27], [3.46, 9.37, 41.26], [4.32, 7.58, 41.15], [1.8, 2.43, 41.14], [0.81, 0.73, 40.94], [0.41, 5.87, 40.95], [2.85, 6.88, 39.97], [3.25, 1.74, 39.96], [4.19, 0.03, 39.76], [1.86, 5.18, 39.77], [0.94, 3.41, 39.64], [0.39, 8.53, 39.65], [3.32, 4.61, 38.52], [2.9, 9.75, 38.52], [4.24, 2.73, 38.39], [1.9, 7.88, 38.39], [0.31, 0.86, 38.25], [0.91, 6.0, 38.25], [2.69, 2.06, 37.14], [3.42, 7.23, 37.13], [4.28, 5.44, 37.02], [1.76, 0.29, 37.01], [0.96, 8.88, 36.81], [0.37, 3.72, 36.82], [2.81, 4.74, 35.84], [3.4, 9.89, 35.83], [4.35, 8.18, 35.63], [1.83, 3.04, 35.64], [0.9, 1.27, 35.52], [0.33, 6.38, 35.49], [3.25, 2.49, 34.38], [2.88, 7.61, 34.42], [4.17, 0.63, 34.34], [1.87, 5.78, 34.28], [0.48, 9.0, 34.11], [0.82, 3.88, 34.17], [2.74, 0.02, 32.99], [3.27, 5.08, 32.87], [4.24, 3.36, 32.87], [2.03, 8.59, 32.89], [1.06, 6.78, 32.57], [0.31, 1.56, 32.78], [2.91, 2.52, 31.62], [3.39, 7.76, 31.8], [4.37, 6.17, 31.66], [1.59, 1.0, 31.58], [1.21, 9.49, 31.36], [0.47, 4.21, 31.54], [4.18, 5.92, 29.9], [1.89, 3.59, 30.1], [0.99, 1.78, 29.99]], "relaxed_positions_A": [[1.3, 2.28, 6.7], [3.59, 0.3, 6.7], [4.91, 3.87, 7.28], [2.44, 1.29, 7.79], [1.45, 4.9, 8.35], [3.53, 2.83, 8.35], [3.49, 0.29, 9.49], [1.41, 2.29, 9.49], [2.49, 3.86, 9.98], [0.02, 1.29, 10.73], [3.74, 3.07, 11.14], [1.25, 4.65, 11.14], [1.2, 2.07, 12.48], [3.69, 0.51, 12.48], [4.92, 3.86, 12.85], [2.45, 1.29, 13.66], [1.47, 4.83, 14.1], [3.52, 2.89, 14.1], [3.48, 0.31, 15.28], [1.42, 2.26, 15.28], [2.49, 3.86, 15.72], [4.87, 1.29, 16.53], [3.74, 3.08, 16.9], [1.25, 4.64, 16.9], [1.2, 2.07, 18.26], [3.69, 0.51, 18.26], [4.92, 3.86, 18.63], [2.45, 1.29, 19.44], [1.47, 4.83, 19.89], [3.52, 2.89, 19.89], [3.48, 0.31, 21.06], [1.42, 2.26, 21.06], [2.49, 3.86, 21.51], [4.87, 1.29, 22.31], [3.74, 3.08, 22.68], [1.25, 4.64, 22.68], [1.22, 2.07, 24.03], [3.7, 0.51, 24.04], [0.08, 3.86, 24.42], [2.43, 1.25, 25.22], [1.46, 4.85, 25.68], [3.54, 2.87, 25.68], [3.49, 0.35, 26.86], [1.35, 2.3, 26.79], [2.54, 3.84, 27.21], [0.04, 1.3, 28.07], [3.46, 2.91, 28.59], [1.43, 4.71, 28.53], [1.39, 7.43, 6.7], [3.68, 5.45, 6.7], [5.01, 9.01, 7.28], [2.53, 6.44, 7.79], [1.54, 10.04, 8.35], [3.62, 7.97, 8.35], [3.58, 5.43, 9.49], [1.5, 7.44, 9.49], [2.59, 9.01, 9.98], [0.12, 6.43, 10.73], [3.83, 8.22, 11.14], [1.34, 9.79, 11.14], [1.3, 7.21, 12.48], [3.78, 5.65, 12.48], [5.01, 9.0, 12.85], [2.54, 6.43, 13.66], [1.56, 9.98, 14.1], [3.61, 8.03, 14.1], [3.57, 5.46, 15.28], [1.51, 7.4, 15.28], [2.59, 9.0, 15.72], [4.96, 6.43, 16.53], [3.83, 8.23, 16.9], [1.34, 9.78, 16.9], [1.3, 7.21, 18.26], [3.78, 5.65, 18.26], [5.01, 9.0, 18.63], [2.54, 6.43, 19.44], [1.56, 9.98, 19.89], [3.61, 8.03, 19.89], [3.57, 5.46, 21.06], [1.51, 7.4, 21.06], [2.59, 9.0, 21.51], [4.96, 6.43, 22.31], [3.83, 8.23, 22.68], [1.34, 9.78, 22.68], [1.3, 7.22, 24.03], [3.77, 5.64, 24.04], [5.01, 9.01, 24.41], [2.55, 6.46, 25.21], [1.58, 9.97, 25.63], [3.62, 8.03, 25.64], [3.64, 5.4, 26.79], [1.54, 7.37, 26.88], [2.61, 9.01, 27.36], [0.11, 6.42, 28.02], [3.83, 8.18, 28.43], [1.42, 9.88, 28.43], [3.65, 0.57, 50.91], [4.47, 9.02, 50.47], [0.79, 7.45, 50.71], [2.89, 8.46, 49.39], [3.45, 3.27, 49.61], [4.01, 1.47, 49.37], [1.67, 6.68, 49.29], [0.85, 5.01, 49.23], [0.64, 10.2, 49.16], [2.72, 0.87, 48.15], [3.34, 5.98, 48.43], [4.27, 4.23, 48.11], [1.96, 9.41, 47.99], [0.92, 7.67, 47.86], [0.35, 2.49, 47.99], [3.4, 8.85, 46.75], [2.81, 3.76, 46.8], [4.26, 6.94, 46.64], [1.74, 1.89, 46.64], [0.39, 5.12, 46.55], [0.99, 10.28, 46.48], [2.75, 6.35, 45.42], [3.32, 1.23, 45.4], [4.35, 9.73, 45.29], [1.84, 4.58, 45.28], [0.85, 2.87, 45.07], [0.45, 8.01, 45.09], [2.89, 9.03, 44.11], [3.29, 3.89, 44.1], [4.23, 2.18, 43.9], [1.9, 7.33, 43.91], [0.97, 5.56, 43.78], [0.24, 0.38, 43.78], [3.36, 6.75, 42.66], [2.76, 1.61, 42.66], [4.27, 4.88, 42.53], [1.94, 10.02, 42.53], [0.34, 3.0, 42.39], [0.94, 8.15, 42.39], [2.73, 4.2, 41.28], [3.46, 9.37, 41.27], [4.32, 7.58, 41.16], [1.8, 2.43, 41.15], [0.81, 0.73, 40.95], [0.41, 5.87, 40.96], [2.85, 6.89, 39.98], [3.25, 1.75, 39.97], [4.19, 0.03, 39.77], [1.86, 5.18, 39.78], [0.93, 3.41, 39.65], [0.38, 8.53, 39.66], [3.32, 4.61, 38.54], [2.9, 9.75, 38.54], [4.23, 2.74, 38.4], [1.9, 7.88, 38.4], [0.3, 0.86, 38.27], [0.91, 6.01, 38.27], [2.69, 2.06, 37.15], [3.42, 7.23, 37.15], [4.28, 5.44, 37.03], [1.76, 0.29, 37.02], [0.96, 8.88, 36.82], [0.37, 3.73, 36.83], [2.81, 4.74, 35.85], [3.4, 9.9, 35.84], [4.35, 8.18, 35.63], [1.83, 3.04, 35.64], [0.9, 1.26, 35.52], [0.33, 6.38, 35.5], [3.25, 2.48, 34.39], [2.88, 7.61, 34.43], [4.18, 0.62, 34.33], [1.86, 5.78, 34.28], [0.48, 9.0, 34.13], [0.81, 3.87, 34.18], [2.74, -0.0, 32.99], [3.27, 5.07, 32.89], [4.23, 3.35, 32.86], [2.03, 8.57, 32.88], [1.06, 6.77, 32.57], [0.32, 1.56, 32.78], [2.92, 2.5, 31.62], [3.39, 7.75, 31.81], [4.37, 6.15, 31.67], [1.59, 0.99, 31.56], [1.18, 9.48, 31.38], [0.47, 4.2, 31.56], [4.15, 5.91, 29.9], [1.9, 3.58, 30.09], [0.97, 1.78, 30.0]], "largest_force_eV_per_A": 0.044}, "notes_on_the_results": {"warnings": ["MgTa₂O₆'s bare levels, and so the dipole, are those of its partly filled plane, and may be far from a real surface's. So may the line-up, where the crystals hardly bond.", "The joined cell has rearranged, moving an atom of O in MgTa₂O₆ by 1.4 Å, and another search could end elsewhere.", "The crystals have begun to react or mix, and the values include that. These atoms have lost at least half of their shortest bonds to their own crystal, and are bonded to the other: 1 O of MgTa₂O₆ (from Mg to In)."]}, "run_times": ["structure search with the learned potential PET-MAD and D3 (186 atoms): 475 s on 16 vCPUs (AMD EPYC).", "r²SCAN+rVV10 potentials and edges of a bulk crystal in our DFT code, 2 runs (12 to 18 atoms): 7 s each on 16 vCPUs (AMD EPYC).", "HSE06 band edges of a bulk crystal in our DFT code, 2 runs (12 to 18 atoms): 10 to 15 s each on 16 vCPUs (AMD EPYC, Intel Xeon).", "r²SCAN+rVV10 relaxation of a slab in our DFT code, 3 runs (90 to 186 atoms): 76 to 583 s each on 16 vCPUs (Intel Xeon).", "r²SCAN+rVV10 single point of a slab in our DFT code, 3 runs (90 to 186 atoms): 58 to 216 s each on 16 vCPUs (Intel Xeon)."]}